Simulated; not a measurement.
{"formula": "AuSbSe", "space_group": "C2/c", "property": "orbital make-up of the electronic states", "method": {"name": "r²SCAN+rVV10, with Löwdin's projections of the states", "program": "our DFT code", "known_error": "In our tests on 61 crystals, our DFT code and VASP agreed within 0.05 eV on a centre and 1 point on a share nine times in ten, but another choice of orbitals often changes a share by 10 to 60% of itself, and typically moves a centre by 0.1 eV, or by 0.3 for an early metal's d and 0.7 for a metal's p."}, "notes": ["Our DFT code projects the states on free atoms' orbitals, made orthogonal by Löwdin's method, and our own script averages over energy, so counts and shares are approximate.", "A shell's centre is the mean energy of the middle 80% of its filled states, over all its element's atoms, and its marks are the means around their 10% and 90% points. Its count includes its share of the bonds, so a formally empty shell has one too.", "Energies are from the valence-band top, and states are counted down to −12 eV, or −17 for Sb 5s, Sb 5p and Se 4p. A shell may have gaps between its marks, so its centre is a mean and needn't be a level. Weight in a distant band can pull a mark far out, and the centre too.", "The shares of the highest filled and the lowest empty state are means over any states that are degenerate with them. Those within 0.3 eV can differ, since a flatter band nearby can outweigh that state.", "The rest of the states lies in shells that aren't named, such as most elements' outer s, or in no orbital, as between the atoms. Most metals' empty p shells aren't projected on, so their neighbours' counts and shares take in part of that weight.", "These states are calculated without spin–orbit coupling, which would split Au 5d, Sb 5p and Se 4p.", "The remaining notes are on the crystal's structure and ground state.", "Without spin–orbit coupling, a narrow gap in r²SCAN+rVV10 of a compound of Sb, Te, Hg or Tl can be too wide as well as too narrow."], "caution": "The crystal's structure or ground state is in some doubt; see the notes after the results.", "structure": {"cell": {"a": 11.485, "b": 4.456, "c": 11.889, "beta": 104.67}, "sites": [["Au", "8f", 0.1322, 0.2176, 0.1316], ["Sb", "8f", 0.0358, 0.2174, 0.9016], ["Se", "8f", 0.2008, 0.1337, 0.3546]], "relaxed_in": "r²SCAN+rVV10", "starting_structure": "a guess, made by putting other elements into another crystal's structure, and relaxing or resizing it with learned potentials"}, "values": {"filled_shells": {"Au 5d": {"electrons_per_atom": 9.5, "centre_eV": -4.72, "lower_mark_eV": -6.0, "upper_mark_eV": -3.1}, "Sb 5s": {"electrons_per_atom": 1.8, "centre_eV": -9.11, "lower_mark_eV": -11.8, "upper_mark_eV": -2.9}, "Sb 5p": {"electrons_per_atom": 3.0, "centre_eV": -3.59, "lower_mark_eV": -7.8, "upper_mark_eV": -1.0}, "Se 4p": {"electrons_per_atom": 4.5, "centre_eV": -3.37, "lower_mark_eV": -6.4, "upper_mark_eV": -1.0}}, "shares_within_0.3_eV_of_the_valence_band_top_percent": {"Sb 5p": 51, "Se 4p": 23, "Au 5d": 13, "Sb 5s": 7, "the rest": 6}, "shares_within_0.3_eV_of_the_conduction_band_bottom_percent": {"Sb 5p": 48, "Se 4p": 25, "Au 5d": 11, "Sb 5s": 4, "the rest": 12}, "shares_of_the_highest_filled_state_percent": {"Sb 5p": 56, "Se 4p": 19, "Au 5d": 16, "Sb 5s": 5, "the rest": 3}, "shares_of_the_lowest_empty_state_percent": {"Sb 5p": 50, "Au 5d": 14, "Se 4p": 10, "Sb 5s": 8, "the rest": 17}}, "ground_state": {"method": "r²SCAN+rVV10", "program": "our DFT code", "energy_above_hull_meV_per_atom": 1, "magnetic_order": "none"}, "notes_on_the_results": {"notes": ["The remaining notes are on the crystal's structure and ground state.", "Learned potentials relaxed some other structures of this formula and put them higher, and DFT didn't calculate them, so one may still be lower."]}, "run_times": {"this_property": ["Our DFT code, r²SCAN+rVV10 single point with density of states (12 atoms, 147 k-points, 980-point k-mesh for the density of states): 50 s on 16 vCPUs (AMD EPYC)."]}}